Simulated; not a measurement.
{"series": "Wet etching by F⁻ with NH₄⁺, with 3 further water molecules: Si–OSiH₃, with F or CH₃ on the centre", "what_changes": "the number of CH₃ groups on the centre", "about": "These values are gathered from the members' own records, and the series may have further members that aren't given here. A pair of members is compared in the methods that have both. The methods disagree on it if two put it in opposite orders, each by more than any stated margin, and it's otherwise too close to tell if one is within that margin. Signs are counted likewise. A percentage is null where the mean size is within the margin. Agreement between methods doesn't show that they're right.", "quantities": [{"quantity": "the free-energy barrier at 25 °C, in kJ/mol, as the largest rise from the separate reactants, their complex or an intermediate", "methods_and_checks": ["Each cluster is a free molecule, whose name gives the bond that breaks after a dash, or as atoms 1 and 2 of its SMILES, and one step's rate isn't a film's etch rate. The functionals' values are def2-TZVPD single points by PySCF 2.15.1, in SMD water unless another continuum is named, on B3LYP-D4's structures, which a learned potential proposed, and with B3LYP-D4's vibrations. Any CCSD(T) is Psi4 1.11's DLPNO, with MP2's correction to the basis limit and ωB97M-V's solvation. The separate reactants are the cluster alone, and the etchant with its waters, each at 1 mol/L but for water, which is pure. Every method's barrier is along the path whose top is the lowest found by ωB97M-V, though it may start from a minimum beside that path, and every method's highest free energy is on that same path, which needn't be the lowest by the other methods. These calculations missed their check against measurements. ωB97M-V's barriers are 13 kJ/mol (17%) off on average for molecules in water, and order 49 of 53 clearly different pairs rightly, but its differences are about as far off as the measured ones are large. Against films' etch rates it's 27 kJ/mol (30%) off for Si, Ge and their compounds, and 44 (54%) too low for metals' oxides. It orders only 24 of 35 clear pairs of films rightly, and wrongly makes nitride faster than silica in dilute HF, and Ge slower than Si in H₂O₂.", "The etchant's parts start together, and the cost of bringing them together from a dilute bath is left out."], "members": [{"member": "SiF₃–OSiH₃", "note": "Associative. Its zero leaves out the coming together of F⁻ and NH₄⁺ from a dilute bath, whose free energy is −6 kJ/mol by ωB97M-V at 1 mol/L, from three waters round each.", "ωB97M-V": 36.4, "PBE0-D3(BJ)": 35.4, "r²SCAN-D4": 31.1, "LC-ωPBE-D3(BJ)": 39.0, "CCSD(T)": 49.6, "ωB97M-V in C-PCM": 39.0}, {"member": "Si(CH₃)₃–OSiH₃", "note": "Associative. Its zero leaves out the coming together of F⁻ and NH₄⁺ from a dilute bath, whose free energy is −6 kJ/mol by ωB97M-V at 1 mol/L, from three waters round each.", "ωB97M-V": 92.8, "PBE0-D3(BJ)": 96.7, "r²SCAN-D4": 94.3, "LC-ωPBE-D3(BJ)": 101.1, "ωB97M-V in C-PCM": 88.5}], "agreement": {"margin": 4.0, "all methods": {"on_each_member's_sign": {"agree": 2, "disagree": 0}, "on_each_pair's_order": {"agree": 1, "disagree": 0}}, "PBE0-D3(BJ) against ωB97M-V": {"on_each_member's_sign": {"agree": 2, "disagree": 0}, "on_each_pair's_order": {"agree": 1, "disagree": 0}, "mean_difference": 1.45, "mean_absolute_difference_as_percent_of_the_mean_size": 3.8, "mean_absolute_difference_in_changes_between_members_as_percent_of_their_mean_size": 8.7}, "r²SCAN-D4 against ωB97M-V": {"on_each_member's_sign": {"agree": 2, "disagree": 0}, "on_each_pair's_order": {"agree": 1, "disagree": 0}, "mean_difference": -1.9, "mean_absolute_difference_as_percent_of_the_mean_size": 5.3, "mean_absolute_difference_in_changes_between_members_as_percent_of_their_mean_size": 12.1}, "LC-ωPBE-D3(BJ) against ωB97M-V": {"on_each_member's_sign": {"agree": 2, "disagree": 0}, "on_each_pair's_order": {"agree": 1, "disagree": 0}, "mean_difference": 5.45, "mean_absolute_difference_as_percent_of_the_mean_size": 8.4, "mean_absolute_difference_in_changes_between_members_as_percent_of_their_mean_size": 10.1}, "ωB97M-V in C-PCM against ωB97M-V": {"on_each_member's_sign": {"agree": 2, "disagree": 0}, "on_each_pair's_order": {"agree": 1, "disagree": 0}, "mean_difference": -0.85, "mean_absolute_difference_as_percent_of_the_mean_size": 5.3, "mean_absolute_difference_in_changes_between_members_as_percent_of_their_mean_size": 12.2}}}, {"quantity": "the path's highest free energy above the separate reactants at 25 °C, in kJ/mol", "methods_and_checks": ["Each cluster is a free molecule, whose name gives the bond that breaks after a dash, or as atoms 1 and 2 of its SMILES, and one step's rate isn't a film's etch rate. The functionals' values are def2-TZVPD single points by PySCF 2.15.1, in SMD water unless another continuum is named, on B3LYP-D4's structures, which a learned potential proposed, and with B3LYP-D4's vibrations. Any CCSD(T) is Psi4 1.11's DLPNO, with MP2's correction to the basis limit and ωB97M-V's solvation. The separate reactants are the cluster alone, and the etchant with its waters, each at 1 mol/L but for water, which is pure. Every method's barrier is along the path whose top is the lowest found by ωB97M-V, though it may start from a minimum beside that path, and every method's highest free energy is on that same path, which needn't be the lowest by the other methods. These calculations missed their check against measurements. ωB97M-V's barriers are 13 kJ/mol (17%) off on average for molecules in water, and order 49 of 53 clearly different pairs rightly, but its differences are about as far off as the measured ones are large. Against films' etch rates it's 27 kJ/mol (30%) off for Si, Ge and their compounds, and 44 (54%) too low for metals' oxides. It orders only 24 of 35 clear pairs of films rightly, and wrongly makes nitride faster than silica in dilute HF, and Ge slower than Si in H₂O₂.", "The etchant's parts start together, and the cost of bringing them together from a dilute bath is left out."], "members": [{"member": "SiF₃–OSiH₃", "ωB97M-V": 35.6, "PBE0-D3(BJ)": 35.4, "r²SCAN-D4": 31.1, "LC-ωPBE-D3(BJ)": 39.0, "CCSD(T)": 40.6, "ωB97M-V in C-PCM": 35.9}, {"member": "Si(CH₃)₃–OSiH₃", "ωB97M-V": 92.8, "PBE0-D3(BJ)": 96.7, "r²SCAN-D4": 94.3, "LC-ωPBE-D3(BJ)": 101.1, "ωB97M-V in C-PCM": 88.5}], "agreement": {"margin": 4.0, "all methods": {"on_each_member's_sign": {"agree": 2, "disagree": 0}, "on_each_pair's_order": {"agree": 1, "disagree": 0}}, "PBE0-D3(BJ) against ωB97M-V": {"on_each_member's_sign": {"agree": 2, "disagree": 0}, "on_each_pair's_order": {"agree": 1, "disagree": 0}, "mean_difference": 1.85, "mean_absolute_difference_as_percent_of_the_mean_size": 3.2, "mean_absolute_difference_in_changes_between_members_as_percent_of_their_mean_size": 7.2}, "r²SCAN-D4 against ωB97M-V": {"on_each_member's_sign": {"agree": 2, "disagree": 0}, "on_each_pair's_order": {"agree": 1, "disagree": 0}, "mean_difference": -1.5, "mean_absolute_difference_as_percent_of_the_mean_size": 4.7, "mean_absolute_difference_in_changes_between_members_as_percent_of_their_mean_size": 10.5}, "LC-ωPBE-D3(BJ) against ωB97M-V": {"on_each_member's_sign": {"agree": 2, "disagree": 0}, "on_each_pair's_order": {"agree": 1, "disagree": 0}, "mean_difference": 5.85, "mean_absolute_difference_as_percent_of_the_mean_size": 9.1, "mean_absolute_difference_in_changes_between_members_as_percent_of_their_mean_size": 8.6}, "ωB97M-V in C-PCM against ωB97M-V": {"on_each_member's_sign": {"agree": 2, "disagree": 0}, "on_each_pair's_order": {"agree": 1, "disagree": 0}, "mean_difference": -2.0, "mean_absolute_difference_as_percent_of_the_mean_size": 3.6, "mean_absolute_difference_in_changes_between_members_as_percent_of_their_mean_size": 8.0}}}]}